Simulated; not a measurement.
{"material": "amorphous Al₅₃Si₄₂Ti₅ oxide", "family": "silicate, aluminate and oxynitride glasses", "design": {"Al": 53, "Mg": 0, "Sr": 0, "La": 0, "Y": 0, "Sc": 0, "Ta": 0, "Ti": 5, "nitrogen": 0}, "nominal_atomic_percent": {"Al": 19.38, "Si": 15.36, "Ti": 1.83, "O": 63.44}, "method": "One small cell of this glass, which a learned potential quenched from the melt. r²SCAN in the DFT code relaxed the atoms without spin, in a cell whose volume the potential had set, and HSE06 was run on the result. A gap lies between a cell's highest filled and lowest empty levels at Γ, so tail and defect states count. The formation energy is from the elements' crystals and O₂ and N₂ molecules, with no correction. The quench is many orders of magnitude faster than any real melt's, and the glass has no hydrogen or pores, so a deposited film may be denser or lighter. This composition may crystallise or unmix when it is really melted.", "check_against_measurements": "None of these values has been checked against measurements.", "atoms_in_the_cell": {"Al": 16, "O": 52, "Si": 13, "Ti": 1}, "shows_crystalline_order": false, "formation_energy_ev_per_atom": -3.022, "r2scan_gap_ev": 4.407, "hse06_gap_ev": 5.798, "relaxation": {"converged": true, "steps": 7, "energy_change_ev": -0.109, "largest_force_left_ev_per_angstrom": 0.01}, "structure_from_the_learned_potential": {"cubic_cell_side_angstrom": 10.311, "positions_angstrom": {"Al": [[7.135, 8.294, 1.638], [4.0, 1.732, 3.515], [8.495, 4.392, 8.684], [7.164, 10.254, 10.228], [0.13, 3.174, 6.97], [7.733, 1.395, 8.026], [6.393, 2.136, 4.878], [5.889, 6.934, 4.084], [7.107, 0.539, 2.615], [0.723, 6.157, 8.643], [5.569, 5.429, 1.735], [3.168, 6.075, 7.081], [7.573, 3.064, 0.503], [8.122, 7.419, 8.898], [10.145, 9.492, 9.207], [6.485, 5.816, 7.294]], "O": [[3.812, 7.662, 6.801], [9.66, 7.37, 2.396], [5.768, 5.707, 5.551], [4.805, 5.351, 3.365], [7.578, 2.883, 8.987], [8.243, 9.909, 6.358], [1.353, 3.482, 0.819], [9.575, 7.916, 5.792], [3.738, 3.649, 9.95], [7.297, 3.567, 4.596], [1.335, 6.645, 6.928], [2.587, 5.756, 8.767], [7.871, 4.729, 6.81], [9.041, 1.885, 6.838], [4.884, 5.408, 8.09], [9.942, 3.795, 5.428], [6.466, 4.068, 1.283], [4.472, 8.001, 4.133], [3.697, 1.004, 7.79], [0.038, 9.29, 0.598], [0.497, 5.906, 0.057], [6.483, 6.87, 2.347], [0.887, 6.525, 4.312], [0.223, 0.679, 5.12], [4.664, 3.035, 4.706], [10.172, 4.571, 8.093], [10.25, 4.835, 2.45], [9.099, 3.967, 0.219], [0.754, 9.575, 3.038], [4.518, 5.994, 0.456], [7.493, 5.799, 8.973], [7.97, 1.106, 4.317], [7.526, 8.378, 10.214], [3.385, 2.315, 2.016], [7.106, 8.058, 4.692], [6.18, 9.756, 1.436], [8.654, 5.754, 4.332], [1.218, 10.138, 8.36], [8.388, 9.445, 2.444], [7.583, 1.415, 1.089], [1.713, 8.802, 5.348], [5.163, 9.886, 6.279], [6.182, 0.442, 8.75], [8.639, 0.2, 9.087], [2.436, 1.438, 9.987], [9.848, 7.725, 8.67], [2.857, 0.52, 4.295], [5.67, 1.142, 3.53], [1.487, 2.333, 7.561], [6.293, 1.759, 6.693], [7.316, 7.562, 7.252], [3.276, 5.031, 5.695]], "Si": [[3.983, 5.194, 9.495], [8.457, 4.415, 5.27], [0.773, 7.423, 5.64], [4.583, 4.69, 4.846], [1.382, 10.144, 4.39], [5.219, 0.694, 7.424], [8.986, 0.824, 5.55], [9.927, 8.947, 2.072], [9.931, 6.098, 3.374], [2.765, 2.725, 0.594], [0.176, 4.575, 0.864], [2.163, 1.143, 8.407], [8.008, 8.333, 5.956]], "Ti": [[3.851, 8.85, 5.516]]}}, "structure_relaxed_by_dft": {"cubic_cell_side_angstrom": 10.311, "positions_angstrom": {"Al": [[7.074, 8.296, 1.633], [3.989, 1.743, 3.486], [8.513, 4.402, 8.709], [7.152, 10.252, 10.23], [0.159, 3.189, 6.959], [7.717, 1.41, 8.028], [6.383, 2.153, 4.868], [5.875, 6.914, 4.097], [7.1, 0.541, 2.608], [0.737, 6.163, 8.65], [5.554, 5.413, 1.741], [3.191, 6.074, 7.096], [7.574, 3.064, 0.527], [8.123, 7.421, 8.913], [10.143, 9.495, 9.214], [6.491, 5.809, 7.304]], "O": [[3.806, 7.674, 6.828], [9.657, 7.352, 2.384], [5.754, 5.702, 5.567], [4.78, 5.365, 3.383], [7.583, 2.898, 8.994], [8.245, 9.898, 6.334], [1.366, 3.503, 0.735], [9.573, 7.889, 5.796], [3.773, 3.653, 9.944], [7.311, 3.571, 4.592], [1.346, 6.653, 6.933], [2.592, 5.747, 8.775], [7.892, 4.754, 6.81], [9.027, 1.887, 6.832], [4.881, 5.415, 8.081], [9.96, 3.81, 5.428], [6.445, 4.034, 1.323], [4.48, 8.009, 4.194], [3.669, 0.921, 7.716], [0.005, 9.304, 0.612], [0.472, 5.936, 0.053], [6.47, 6.858, 2.36], [0.898, 6.534, 4.31], [0.229, 0.665, 5.142], [4.655, 3.043, 4.695], [10.182, 4.563, 8.108], [10.308, 4.833, 2.446], [9.088, 3.996, 0.244], [0.723, 9.561, 3.058], [4.549, 6.005, 0.437], [7.487, 5.8, 8.993], [7.98, 1.122, 4.309], [7.501, 8.387, 10.22], [3.387, 2.352, 1.999], [7.12, 8.023, 4.697], [6.151, 9.772, 1.439], [8.671, 5.735, 4.303], [1.205, 10.14, 8.353], [8.353, 9.421, 2.438], [7.592, 1.402, 1.08], [1.74, 8.806, 5.356], [5.239, 9.847, 6.258], [6.171, 0.462, 8.744], [8.621, 0.196, 9.074], [2.469, 1.427, 9.967], [9.841, 7.74, 8.671], [2.844, 0.533, 4.276], [5.665, 1.15, 3.532], [1.506, 2.34, 7.565], [6.27, 1.768, 6.689], [7.319, 7.562, 7.265], [3.255, 5.009, 5.72]], "Si": [[3.997, 5.196, 9.494], [8.469, 4.422, 5.271], [0.784, 7.432, 5.639], [4.558, 4.695, 4.857], [1.385, 10.137, 4.387], [5.223, 0.663, 7.403], [8.984, 0.823, 5.546], [9.901, 8.934, 2.081], [9.953, 6.093, 3.365], [2.774, 2.733, 0.558], [0.188, 4.592, 0.852], [2.168, 1.128, 8.398], [8.008, 8.319, 5.96]], "Ti": [[3.855, 8.863, 5.558]]}}, "run_times": ["a learned potential's quench at 7 K/ps in LAMMPS, 4 melts to a run, 4 runs (402 atoms): 3,069 to 3,601 s each on 4 vCPUs (Intel Xeon).", "a learned potential's quench of 6 small cells in LAMMPS (82 atoms): 370 s on 4 vCPUs (AMD EPYC).", "r²SCAN relaxation, 6 runs (82 atoms): 22 to 53 s each on 16 vCPUs (AMD EPYC).", "r²SCAN single point, 6 runs (82 atoms): 7 to 11 s each on 16 vCPUs (AMD EPYC, Intel Xeon).", "HSE06 single point, 6 runs (82 atoms): 18 to 30 s each on 16 vCPUs (AMD EPYC, Intel Xeon)."]}